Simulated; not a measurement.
{"property": "local vibrational modes of a defect", "host": "zinc-blende GaSb", "formula": "GaSb", "defect": "Be on a site of Ga", "symbol": "Be_Ga", "charge": "-1", "space_group_of_the_host": "F-43m", "series": ["Local modes of an atom on a site of Ga in zinc-blende GaSb", "Local modes of Be_Ga in zinc-blende GaSb, by charge", "Local modes of Be_Ga(-1) across hosts"], "method": "Every value is calculated by DFT, and not measured, in the plane-wave PAW program VASP 6.6.1, and is in the meta-GGA r²SCAN unless it's under another method's name. The cell has 64 sites, on the lattice of r²SCAN in our DFT code, with a shifted 2×2×2 k-mesh, a cutoff of 500 eV and the PAW files Be, Ga_d_GW and Sb_GW. Its charge has a uniform background, and its forces no correction for that. Each run began with a rough one in PBEsol, from neutral atoms, whose mismatch in charge can set off a BRMIX warning there. The form and spin that it starts from were the lowest at this charge in HSE06, in a search of many sites, shapes and spins in our DFT code, on an earlier build, in which this charge is stable for some Fermi levels. That leaves out states whose carrier spreads into the host's bands. Such a search misses a lower form in about 4% of cases. r²SCAN relaxed that start, and moved the light atom (Be#1) by ±0.02 Å along three axes. The other force constants began as the perfect supercell's in r²SCAN, with guessed springs for new bonds. Those that a local mode needs were then calculated, by further moves along it, until at least 95% of it lay along calculated moves. That analysis is by our own code. To compare methods, r²SCAN, the screened hybrid HSE06 and the GGAs PBEsol and RPBE were each set to relax the defect in a cell of 64 sites with one k-point, and to move it there along the highest of those modes, up to three (only the highest of a degenerate set), allowing for a small change in their shape. All keep that one lattice. Each method's own would change its values. There is no dispersion term, spin–orbit coupling, temperature or zero-point expansion of the lattice.", "lab_check": "For modes of heavier atoms, r²SCAN passed a check against 45 measured lines in semiconductors, with none in an oxide. It found no mode for one. Its harmonic values of the rest were 2.0% off on average and 9% at worst, and its changes between defects in one host were 8% off, with the right sign in 269 of the 270 that were over 3%. HSE06 was about 2% off, and PBEsol and RPBE 3 to 4% too low. Over both H and heavier atoms, 45 isotope shifts were 4.6% off. Most of the measured lines were read in abstracts, reviews and tables, and no mode in a gap of the host's bands was among them.", "known_error": "No larger cell was tried in this host. In silicon, a cell of this size with this k-mesh mostly gave wavenumbers up to 3% lower than one of 216 sites, and another structure for H beside Pt or Ag. Harder PAW files at 950 eV changed 115 defects' modes by 0.5% on average and 7% at most. Moving every atom changed three defects' by at most 0.2%. A mode near a band's edge can count as local in one cell and not in another, and one can be missed if it's weakly localised, above all in a gap, or if it lies mostly on a displaced neighbour. Under 1,000 cm⁻¹ HSE06's values, which come from its forces, are now and then rough. ", "definitions": "A local mode here lies outside the perfect crystal's phonon bands (over 1% above their top, or in a gap and 2.5% clear of them), and has at least 30% of its kinetic energy on the light atoms and their neighbours. The defect's other atoms may have modes of their own, which are given apart, and only where they were calculated and lie over 2% above the bands. The point group is that of the atoms within about 3 Å of the defect, to 0.05 Å. Modes that it makes degenerate are given as one, at their mean, since the cell's shape and its k-points can split them, and can lower the point group too. Wavenumbers are harmonic unless they're called anharmonic, and are for each element's commonest isotope. Whether a mode shows in infrared absorption or Raman scattering isn't calculated. A light atom's force constants and own wavenumbers are with every other atom held, along its three principal axes, and aren't lines of a spectrum. Its quartiles are those of the wavenumbers among which its kinetic energy along that axis is shared once all atoms move. Inside the host's bands these are rough, since they rest mostly on the perfect crystal's force constants, and are no sharp lines. A small v is a vacancy.", "structure_in_r²SCAN": {"shape": "One Be lies on a 4-fold site of Ga, with 4 Sb at 2.49 Å.", "point_group": "Td", "atoms_Å": {"Be#1": "0.000 0.000 0.000", "Sb#2": "1.436 -1.437 -1.436", "Sb#3": "-1.436 1.437 -1.436", "Sb#4": "1.436 1.437 1.436", "Sb#5": "-1.436 -1.437 1.436"}, "largest_force_left_eV/Å": 0.001}, "electrons_in_r²SCAN": {"net_spin_μB": 0, "least_gap_within_one_spin_at_the_k_point_eV": 1.04, "energies_of_other_net_spins_above_it_unrelaxed_with_64_sites_and_one_k_point_eV": {"2 μB": 0.97}}, "top_of_the_host's_phonon_bands_in_r²SCAN": "232 cm⁻¹, from the force constants of a perfect cell of 216 sites. Those lack the long-range field of the longest longitudinal optical waves, which may lie higher, or in a gap. Without that field a gap among the optical bands can also close, and a mode in it then isn't listed.", "local_modes": [{"r²SCAN_wavenumber_cm⁻¹": 435, "degeneracy": 3, "split_in_this_cell_into_cm⁻¹": [436, 435, 435], "lies": "88% above the host's phonon bands", "shares_of_its_kinetic_energy": {"Be#1": 0.96}, "by_method_with_64_sites_and_one_k_point_cm⁻¹": {"r²SCAN": 422, "HSE06": 430, "PBEsol": 420, "RPBE": 440}, "methods'_range_as_%_of_their_mean": 4.8}], "light_atoms_in_r²SCAN": [{"atom": "Be#1", "neighbours_Å": {"Sb#4": 2.488, "Sb#5": 2.488, "Sb#2": 2.488, "Sb#3": 2.488}, "principal_axes": [{"axis": "-0.54 0.73 -0.42", "force_constant_eV/Å²": 6.03, "own_wavenumber_cm⁻¹": 427, "quartiles_cm⁻¹": [440, 440, 440]}, {"axis": "-0.71 -0.13 0.69", "force_constant_eV/Å²": 6.02, "own_wavenumber_cm⁻¹": 426, "quartiles_cm⁻¹": [440, 440, 440]}, {"axis": "-0.45 -0.67 -0.59", "force_constant_eV/Å²": 6.0, "own_wavenumber_cm⁻¹": 426, "quartiles_cm⁻¹": [430, 430, 430]}]}], "bonds_by_method_with_64_sites_and_one_k_point_Å": {"mean from Be#1 to Sb#4, Sb#5, Sb#2 and Sb#3": {"r²SCAN": 2.487, "HSE06": 2.48, "PBEsol": 2.475, "RPBE": 2.457}}, "host_crystal": {"primitive_cell_Å": ["3.0663 -3.0663 0.0000", "-3.0662 0.0000 -3.0659", "3.0663 3.0663 0.0000"], "supercell_matrices": {"64 sites": [[2, 4, 2], [2, 0, 2], [2, 0, -2]]}}, "run_times": ["r²SCAN relaxation, force constants and local modes, in VASP, in the small cell, on a 2×2×2 k-mesh (64 atoms): 2,804 s on 32 vCPUs (Intel Xeon).", "r²SCAN relaxation and displacements, in VASP, in the small cell (64 atoms): 2,388 s on 16 vCPUs (Intel Xeon).", "HSE06 relaxation and displacements, in VASP, in the small cell (64 atoms): 1,426 s on 32 vCPUs (AMD EPYC).", "PBEsol relaxation and displacements, in VASP, in the small cell (64 atoms): 229 s on 16 vCPUs (AMD EPYC).", "RPBE relaxation and displacements, in VASP, in the small cell (64 atoms): 329 s on 16 vCPUs (Intel Xeon).", "r²SCAN single point at another spin, in VASP, in the small cell (64 atoms): 167 s on 32 vCPUs (AMD EPYC)."]}